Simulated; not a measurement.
{"formula": "Ra2ScNbO6", "space_group": "Fm-3m", "property": "effective masses", "method": {"name": "r²SCAN without spin–orbit coupling or phonons, as the bare bands' conductivity masses, averaged over each edge's carriers at 300 K", "program": "The DFT code and BoltzTraP2 26.3.1", "known_error": "In our tests against HSE06 with spin–orbit coupling, r²SCAN's mean masses were 8% off for the electrons of 12 semiconductors and 13% off for the holes of nine, which were mostly too light."}, "notes": ["The distance to the next band is the least at one k-point, among the states within 0.1 eV of the edge.", "Spin–orbit coupling on its heavy atoms can change the masses markedly.", "Coordinates of k are in the reciprocal axes of the conventional cell.", "The remaining notes are on the crystal's structure and ground state.", "Nearly all the compounds of Ra from which the hull is built are copies of like elements' compounds, so a missing competing phase is likelier than usual.", "In a wide-gap oxide of Ti, V, Nb, Ta, Mo or W, the gap in r²SCAN is typically 0 to 15% below the measured edge of absorption, by our tests."], "caution": "Some of these results are doubtful; see the notes after them.", "structure": {"cell": {"a": 8.335}, "sites": [["Ra", "8c", 0.25, 0.25, 0.25], ["Sc", "4a", 0, 0, 0], ["Nb", "4b", 0.5, 0.5, 0.5], ["O", "24e", 0.2582, 0, 0]], "relaxed_in": "r²SCAN", "starting_structure": "a guess, made by putting other elements into another crystal's structure, with its cell estimated from like compounds, by learned potentials and a fit to DFT's volumes"}, "values": {"electron_mass_mₑ": 0.76, "electron_density_of_states_mass_mₑ": 5.6, "effective_density_of_conduction_states_at_300_K_per_cm3": 3.4e+20, "conduction_bottom_at": "near k = (0.55, 0, 0)", "distance_to_the_next_conduction_band_eV": 0.0, "hole_mass_mₑ": 2.4, "hole_density_of_states_mass_mₑ": 11, "effective_density_of_valence_states_at_300_K_per_cm3": 8.7e+20, "valence_top_at": "Γ", "distance_to_the_next_valence_band_eV": 0.0}, "ground_state": {"method": "r²SCAN", "program": "dft", "energy_above_hull_meV_per_atom": 0, "magnetic_order": "none"}, "notes_on_the_results": {"notes": ["The conduction band comes within 0.02 eV of its bottom at a point near k = (0.38, 0, 0) too.", "The valence band comes within 0.02 eV of its top at a point near k = (0.38, 0, 0) too.", "Three bands meet at the valence top, to within 5 meV.", "HSE06 puts the conduction bottom at Γ, so the electrons' masses may differ from these."]}, "run_times": {"this_property": ["r²SCAN single point with band energies, 4 runs (10 atoms, 4×4×4 k-mesh): from 7 s (bands at 2 k-points) to 25 s (bands at 106 k-points) on 4 vCPUs (Intel Xeon), summing to 64 s.", "r²SCAN single point with band energies, 3 runs (10 atoms, 4×4×4 k-mesh): from 6 s (bands at 245 k-points) to 8 s (bands at 320 k-points) on 16 vCPUs (AMD EPYC), summing to 20 s.", "BoltzTraP2, band interpolation and Boltzmann transport (10 atoms, 9 bands, 454 irreducible k-points): 18 s on 4 vCPUs (AMD EPYC).", "Together these used 11 vCPU-minutes."]}}